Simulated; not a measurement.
{"formula": "BaPtP2O7", "space_group": "Pnma", "property": "orbital make-up of the electronic states", "method": {"name": "r²SCAN, with Löwdin's projections of the states", "program": "our DFT code", "known_error": "In our tests on 61 crystals, our DFT code and VASP agreed within 0.05 eV on a centre and 1 point on a share nine times in ten, but another choice of orbitals often changes a share by 10 to 60% of itself, and typically moves a centre by 0.1 eV, or by 0.3 for an early metal's d and 0.7 for a metal's p."}, "notes": ["Our DFT code projects the states on free atoms' orbitals, made orthogonal by Löwdin's method, and our own script averages over energy, so counts and shares are approximate.", "A shell's centre is the mean energy of the middle 80% of its filled states, over all its element's atoms, and its marks are the means around their 10% and 90% points. Its count includes its share of the bonds, so a formally empty shell has one too.", "What a shell has below the lowest energy that is counted, as in the 2s bands of N, O and F, is left out, so its count can be short.", "Energies are from the valence-band top, and states are counted down to −12 eV, or −17 for Ba 5p. A shell may have gaps between its marks, so its centre is a mean and needn't be a level. Weight in a distant band can pull a mark far out, and the centre too.", "The shares of the highest filled and the lowest empty state are means over any states that are degenerate with them. Those within 0.3 eV can differ, since a flatter band nearby can outweigh that state.", "The rest of the states lies in shells that aren't named, such as most elements' outer s, or in no orbital, as between the atoms. Most metals' empty p shells aren't projected on, so their neighbours' counts and shares take in part of that weight.", "The empty d shell of Ba is projected on for the shares, and not for the counts.", "The d shell of Ba is wide enough to take in part of the neighbours' states, so its weight in the filled states can be too high.", "These states are calculated without spin–orbit coupling, which would split Ba 5p and Pt 5d.", "The remaining notes are on the crystal's structure and ground state.", "In our tests on compounds of Rh, Ir, Pd, Pt or Au with oxygen or a halogen, the gap in r²SCAN was typically 30 to 50% narrower than HSE06's, which may itself be too wide."], "values": {"filled_shells": {"Ba 5p": {"electrons_per_atom": 6.0, "centre_eV": -13.09, "lower_mark_eV": -13.3, "upper_mark_eV": -11.5}, "Pt 5d": {"electrons_per_atom": 8.4, "centre_eV": -3.06, "lower_mark_eV": -7.5, "upper_mark_eV": -1.4}, "P 3p": {"electrons_per_atom": 1.0, "centre_eV": -7.89, "lower_mark_eV": -9.6, "upper_mark_eV": -4.7}, "O 2p": {"electrons_per_atom": 4.8, "centre_eV": -5.78, "lower_mark_eV": -9.0, "upper_mark_eV": -3.6}}, "shares_within_0.3_eV_of_the_valence_band_top_percent": {"Pt 5d": 82, "O 2p": 8, "the rest": 9}, "shares_within_0.3_eV_of_the_conduction_band_bottom_percent": {"Pt 5d": 56, "O 2p": 28, "P 3p": 4, "Ba 5d": 2, "the rest": 10}, "shares_of_the_highest_filled_state_percent": {"Pt 5d": 83, "O 2p": 9, "the rest": 8}, "shares_of_the_lowest_empty_state_percent": {"Pt 5d": 56, "O 2p": 25, "P 3p": 5, "Ba 5d": 2, "the rest": 12}}, "structure": {"cell": {"a": 13.888, "b": 6.203, "c": 7.532}, "sites": [["Ba", "4c", 0.2386, 0.25, 0.2508], ["Pt", "4a", 0, 0, 0], ["P", "4c", 0.1205, 0.25, 0.7259], ["P", "4c", 0.4149, 0.25, 0.8164], ["O", "4c", 0.0239, 0.25, 0.6077], ["O", "4c", 0.2051, 0.25, 0.6046], ["O", "4c", 0.3451, 0.25, 0.9652], ["O", "8d", 0.0931, 0.5424, 0.2043], ["O", "8d", 0.1177, 0.0445, 0.8423]], "relaxed_in": "r²SCAN", "starting_structure": "a guess, made by putting other elements into another crystal's structure, and relaxing or resizing it with learned potentials"}, "ground_state": {"method": "r²SCAN", "program": "our DFT code", "energy_above_hull_meV_per_atom": 0, "magnetic_order": "none"}, "notes_on_the_results": {"notes": ["The highest energy at which Ba 5p holds most of the states is −12.99 eV, and the next band begins 0.35 eV above that."]}, "run_times": {"this_property": ["Our DFT code, r²SCAN single point with density of states, 2 runs (44 atoms, 48 k-points, 288-point k-mesh for the density of states): 90 s to 1.7 min each on 16 vCPUs (AMD EPYC).", "Of these, the runs added for the analysis of the shells (methods run: r²SCAN) used 28 vCPU-minutes.", "Of these, the runs added for the analysis of the band edges (methods run: r²SCAN) used 24 vCPU-minutes.", "A calculation may also rest on runs that weren't added for it."]}}